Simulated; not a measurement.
{"property": "nucleation of a metal on a surface: a small cluster, flat against heaped", "metal": "Nb", "atoms": 4, "substrate": "monolayer WSe₂", "series": ["Nb clusters on monolayer WSe₂, by the number of atoms", "Clusters of 4 atoms on monolayer WSe₂, by the metal", "Clusters of 4 Nb atoms, by the substrate"], "slab": "It's one free-standing layer. Its cell has 48 atoms.", "method": "Plane-wave PAW DFT, with a dipole correction, a 2×2 k-mesh and 0.03 eV of Gaussian smearing, from which the energies are extrapolated to none. r²SCAN+rVV10 (cutoff 450 eV) chose the structures. PBEsol (420 eV) and rev-vdW-DF2 (420 eV) relaxed those again wherever they give a value, with no wider search. Each of these has its own lattice constant. HSE06+D3(BJ) (420 eV) gives single points on r²SCAN+rVV10's structures. In the DFT code each final energy had a search for lower electronic states with collinear spins, which doesn't try every magnetic order. There is no spin–orbit, zero-point or thermal term, and no vibrations were calculated. The free atom is in each method's lowest state, which needn't be the real atom's.", "search": "The learned potentials PET-MAD-S v1.6.0 and PET-OMat-S v1.0.0 (with D3) and a third one relaxed 450 random, grown and altered starts, and any that split or came within 4.3 Å of its periodic image was dropped. r²SCAN+rVV10 at 450 eV on a 1×1 k-mesh shifted off Γ began to relax 16 of their low structures, and went on with 7, of which 3 had the full settings. A potential also chose some of the relaxations' steps, but every structure here ends on DFT's own forces (at most 0.06 eV/Å, or 0.08 in the other relaxed methods).", "definitions": "A cluster is heaped if an atom sits on top of others, or stands over 1.2 Å above one and clearly further from the slab, so an upright one counts. Any other is called flat, and can be tilted, puckered or even three-dimensional. Either may be a saddle. One under which a bond of the slab has parted counts apart, as reacted. Reactions, alloying and defects weren't searched for. But for their difference, the energies are of the lower of flat and heaped, and a positive binding is a gain.", "known_errors": "This method missed our own marks against measurements. In r²SCAN+rVV10, dimers' binding on metals had a median error of 47% (0.09 eV; always guessing the measured median gives 34%), too strong in 6 of 14, with the right sign in 10 of 11 changes over 0.1 eV. Lone atoms' binding, nearly all on metals, had a median error of 26% (0.53 eV; always guessing the measured median gives 15%), too strong in 21 of 26, with the right sign in 48 of 62 changes over 0.1 eV. Whether the flat cluster of six is the lower gave the observed wetting in 50 of 59 pairs, and wrongly said 'wets' in 9 and 'does not wet' in 0, while guessing that metals alone are wetted gets 50. No nitride, silica or passivated face was among these. A search of twice the effort from another seed, on 25 random pairs of this sort, ended over 0.1 eV lower for 8 of 129 structures and as much higher for 1 (by at most 1.2 eV, or 11% of that one's binding against free atoms). It found 6 forms that the first hadn't, and missed 3. With a denser mesh (and a metal one layer thicker) or a wider sheet, the binding per atom of 12 clusters of four against free atoms moved by at most 0.09 eV (2%). Heaped less flat moved by at most 0.11 eV (10% of its mean size), but for one case whose new search missed the lowest heap, by 2.0 eV.", "doubts": ["Some of these results are doubtful; see the notes after them."], "energies_eV": {"heaped less flat, for the whole cluster (positive if flat is lower)": {"r²SCAN+rVV10": -0.18, "PBEsol": -0.44, "rev-vdW-DF2": -0.2, "HSE06+D3(BJ)": -0.31}, "binding per atom, against lone adatoms": {"r²SCAN+rVV10": 2.06, "HSE06+D3(BJ)": 1.92}, "binding of the last atom, against a lone adatom": {"r²SCAN+rVV10": 3.08}, "energy per atom over the bulk metal": {"r²SCAN+rVV10": 3.01, "PBEsol": 2.97, "rev-vdW-DF2": 2.9}, "binding per atom, against free atoms": {"r²SCAN+rVV10": 3.75, "PBEsol": 4.73, "rev-vdW-DF2": 4.45, "HSE06+D3(BJ)": 3.86}, "binding against two clusters, of 2 and 2 atoms": {"r²SCAN+rVV10": 4.29, "PBEsol": 4.62, "rev-vdW-DF2": 4.32, "HSE06+D3(BJ)": 3.97}}, "agreement_on_the_sign": {"heaped less flat, for the whole cluster (positive if flat is lower)": "all 4 methods agree", "binding per atom, against lone adatoms": "all 4 methods agree"}, "structures_in_r²SCAN+rVV10": {"surface_cell_ang": [[13.2, 0.0], [6.6, 11.43]], "flat": {"shape": "planar", "raised_atoms": 0, "distances_between_neighbours_ang": [2.35, 2.35, 2.35, 2.36, 2.66], "each_atom's_nearest_in_the_slab_ang": ["Se 2.68", "Se 2.79", "Se 2.68", "Se 2.74"], "heights_over_the_clean_slab's_highest_atom_but_H_ang": [2.62, 2.63, 2.62, 2.64], "largest_move_of_a_slab_atom_but_H_ang": 0.04, "bader_charge_e": 0.86, "atoms'_Hirshfeld_moments_muB": [-0.1, 1.0, -0.1, 0.9], "moment_of_the_cell_muB": 2.0, "highest_filled_and_lowest_empty_level_on_the_mesh_from_the_vacuum_eV": [-3.87, -3.5], "binding_within_the_cluster_lifted_off_and_frozen_eV": 11.83, "binding_of_that_frozen_cluster_to_the_slab_eV": 2.98, "distance_to_its_periodic_image_ang": 10.0, "atoms_from_its_middle_ang": ["Nb 0.66 -1.15 -0.01", "Nb -1.68 -0.97 0.01", "Nb -0.66 1.15 -0.01", "Nb 1.68 0.97 0.01"], "nearest_slab_atoms_ang": ["Se -0.89 1.39 -2.66", "Se 0.76 -1.47 -2.66", "Se 2.38 1.37 -2.61", "Se -2.51 -1.45 -2.61"]}, "heaped": {"shape": "three-dimensional", "raised_atoms": 1, "distances_between_neighbours_ang": [2.43, 2.51, 2.56, 2.57, 2.75, 2.78], "each_atom's_nearest_in_the_slab_ang": ["Se 2.71, Se 2.83", "Se 2.49, Se 2.60, Se 2.81", "Se 2.49, Se 2.55, Se 2.74", "Se 4.18"], "heights_over_the_clean_slab's_highest_atom_but_H_ang": [2.26, 1.78, 1.69, 3.97], "largest_move_of_a_slab_atom_but_H_ang": 0.31, "bader_charge_e": 1.58, "atoms'_Hirshfeld_moments_muB": [-0.2, -0.5, 0.4, 0.6], "moment_of_the_cell_muB": 0.0, "highest_filled_and_lowest_empty_level_on_the_mesh_from_the_vacuum_eV": [-3.73, -3.42], "binding_within_the_cluster_lifted_off_and_frozen_eV": 11.59, "binding_of_that_frozen_cluster_to_the_slab_eV": 3.4, "distance_to_its_periodic_image_ang": 10.4, "atoms_from_its_middle_ang": ["Nb -0.08 -1.46 -0.16", "Nb 1.38 0.60 -0.65", "Nb -1.40 0.60 -0.74", "Nb 0.10 0.26 1.55"], "nearest_slab_atoms_ang": ["Se 0.04 1.91 -2.29", "Se -1.72 -1.38 -2.32", "Se 1.72 -1.34 -2.34", "Se -3.32 1.64 -2.39", "Se 3.33 1.64 -2.39", "W -1.59 0.59 -3.98", "W 1.62 0.65 -4.02"]}}, "states_in_HSE06+D3(BJ)": {"flat": {"moment_of_the_cell_muB": 2.0, "highest_filled_and_lowest_empty_level_on_the_mesh_from_the_vacuum_eV": [-3.83, -3.29]}, "heaped": {"moment_of_the_cell_muB": 0.0, "highest_filled_and_lowest_empty_level_on_the_mesh_from_the_vacuum_eV": [-3.71, -3.13]}, "clean slab": {"band_edges_from_the_vacuum_on_a_3x3_mesh_through_Gamma_eV": [-5.48, -3.44]}, "D3's_part_of_heaped_less_flat_which_can_jump_with_coordination_eV": -0.14}, "lone_adatom": {"binding_against_the_free_atom_eV": {"r²SCAN+rVV10": 1.68, "HSE06+D3(BJ)": 1.94}, "in_r²SCAN+rVV10": {"each_atom's_nearest_in_the_slab_ang": ["Se 2.54, Se 2.54, Se 2.54"], "heights_over_the_clean_slab's_highest_atom_but_H_ang": [1.59], "largest_move_of_a_slab_atom_but_H_ang": 0.15, "bader_charge_e": 0.77, "atoms'_Hirshfeld_moments_muB": [3.1], "moment_of_the_cell_muB": 5.0, "highest_filled_and_lowest_empty_level_on_the_mesh_from_the_vacuum_eV": [-3.89, -3.19]}}, "free_atom's_unpaired_electrons": {"r²SCAN+rVV10": 5.0, "PBEsol": 5.0, "rev-vdW-DF2": 5.0, "HSE06+D3(BJ)": 5.0}, "bulk_metal_cohesive_energy_eV": {"r²SCAN+rVV10": 6.76, "PBEsol": 7.7, "rev-vdW-DF2": 7.34}, "clean_slab_in_r²SCAN+rVV10": {"band_edges_from_the_vacuum_on_a_3x3_mesh_through_Gamma_eV": [-5.35, -3.64]}, "other_runs": "Those of the lone adatom, the clean slab and the other references are in this pair's record of two atoms, and each smaller cluster's in its own.", "notes_on_the_results": {"doubts": ["The lone adatom is only metastable. A separate search found one that stretches or opens a bond of the surface, and is more strongly bound by 2.07 eV in r²SCAN+rVV10 (55% of its binding).", "The program questioned the state or energy of the free atom in PBEsol (fractionally_occupied_shell) and the free atom in rev-vdW-DF2 (fractionally_occupied_shell)."]}, "run_times": ["relaxations with a learned potential, and not DFT, 5 runs (52 atoms): 1 to 12 s each on one shared H100.", "search for a cluster's structures on the learned potential PET-MAD-S v1.6.0 (52 atoms): 329 s on 8 vCPUs (AMD EPYC).", "search for a cluster's structures on the learned potential PET-OMat-S v1.0.0 (52 atoms): 202 s on 8 vCPUs (AMD EPYC).", "r²SCAN+rVV10 points of a first look at a cluster, in the DFT code, 9 runs (52 atoms): 222 to 1,312 s each on 8 vCPUs (AMD EPYC 9755, Intel Xeon).", "r²SCAN+rVV10 points of a first look at a cluster (first steps chosen on PET-OMat-S v1.0.0, corrected to them), in the DFT code, 4 runs (52 atoms): 403 to 1,832 s each on 8 vCPUs (AMD EPYC, AMD EPYC 9755, Intel Xeon).", "r²SCAN+rVV10 points of a first look at a cluster (first steps chosen on PET-MAD-S v1.6.0, corrected to them), in the DFT code, 3 runs (52 atoms): 364 to 2,098 s each on 8 vCPUs (AMD EPYC 9755, Intel Xeon).", "r²SCAN+rVV10 points that relax a cluster, in the DFT code, 3 runs (52 atoms): 462 to 1,148 s each on 8 vCPUs (AMD EPYC 9755, Intel Xeon).", "r²SCAN+rVV10 points that relax a cluster (first steps chosen on PET-OMat-S v1.0.0, corrected to them), in the DFT code, 2 runs (52 atoms): 91 to 1,004 s each on 8 vCPUs (AMD EPYC 9755, Intel Xeon).", "r²SCAN+rVV10 points that relax a cluster (first steps chosen on PET-MAD-S v1.6.0, corrected to them), in the DFT code, 2 runs (52 atoms): 38 to 525 s each on 8 vCPUs (AMD EPYC 9755, Intel Xeon).", "r²SCAN+rVV10 points that relax a cluster, with the search for lower states, in the DFT code (52 atoms): 541 s on 16 vCPUs (AMD EPYC).", "r²SCAN+rVV10 points that relax a cluster, with the search for lower states (first steps chosen on PET-MAD-S v1.6.0, corrected to them), in the DFT code (52 atoms): 894 s on 16 vCPUs (AMD EPYC 9755).", "r²SCAN+rVV10 points that relax a cluster, with the search for lower states (first steps chosen on PET-OMat-S v1.0.0, corrected to them), in the DFT code (52 atoms): 4,430 s on 16 vCPUs (Intel Xeon).", "PBEsol points that relax a cluster, with the search for lower states, in the DFT code (52 atoms): 266 s on 16 vCPUs (AMD EPYC).", "rev-vdW-DF2 points that relax a cluster, with the search for lower states, in the DFT code (52 atoms): 268 s on 16 vCPUs (Intel Xeon).", "HSE06+D3(BJ) single point of a cluster on its slab, with the search for lower states, in the DFT code, 2 runs (52 atoms): 1,738 to 2,973 s each on 32 vCPUs (AMD EPYC 9755).", "r²SCAN+rVV10 single points of a cluster lifted off its slab, with the search for lower states, in the DFT code, 2 runs (4 atoms): 50 to 201 s each on 8 vCPUs (AMD EPYC 9755).", "PBEsol points that relax a cluster, with the search for lower states (first steps chosen on PET-OMat-S v1.0.0, corrected to them), in the DFT code (52 atoms): 533 s on 16 vCPUs (Intel Xeon).", "rev-vdW-DF2 points that relax a cluster, with the search for lower states (first steps chosen on PET-OMat-S v1.0.0, corrected to them), in the DFT code (52 atoms): 631 s on 16 vCPUs (Intel Xeon)."]}